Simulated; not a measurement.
{"material": "P2₁/c As₂Se₃(010) on Ama2 Sr₂GeSe₄(100)", "family": "junctions of semiconductors and insulators", "design": {"substrate": "Sr2GeSe4", "film": "As2Se3", "fit": 1}, "method": "One abrupt interface between two stoichiometric slabs in vacuum, at 0 K, with the film strained to the substrate. Indices are on the axes of each space group's standard setting. Each crystal was relaxed beforehand in r²SCAN+rVV10 in VASP. The learned potential PET-MAD ranked its faces and endings, and with D3 chose the arrangement, and but for magnetic metals and some other magnets set the film's thinning and inner displacements and each slab's far face, which DFT holds as they are. r²SCAN+rVV10 in our DFT code (PAW, 480 eV, dipole correction) relaxed up to 6 Å on each side of the interface, and the same atoms of each slab alone, for up to three pairs of endings. The values are those of the pair with the highest work of separation less the cost of its two cuts, which is the potential's less what the bare slabs gain in DFT. Band edges are those of the unstrained bulk crystals in HSE06, plus any spin–orbit shift from r²SCAN in VASP, lined up by the atoms' potentials in each slab's middle, and followed to the interface along any field there.", "check_against_measurements": {"summary": "The valence offsets were compared with published measurements on 103 pairs, whatever face was measured, and the conduction offsets on 40, many of them derived from measured gaps. They were 0.91 and 0.93 eV off (root mean square). Half of the valence offsets were within 0.38 eV, but 19 missed by over 1 eV, and the worst by 3.9 eV. Sorted afterwards, those with a face that is said to be made neutral by a partly filled plane, or with a warning of a field, did no better than predicting no change, and those with a gap of over 6 eV were about 1.2 eV off. The work and the dipole are unchecked. About a fifth of the library was added after this comparison: most of its magnets, ordered alloys and semimetals, every crystal of over 24 atoms, and those with Pr, Nd or a noble gas.", "properties": {"valence offset": {"bar": "missed, with a mean error in a change of 0.92 eV, against a bar of 0.35 and 1.76 for predicting no change", "least_change_taken_as_resolved": "0.95 eV"}, "conduction offset": {"bar": "missed, with a mean error in a change of 0.70 eV, against a bar of 0.35 and 1.42 for predicting no change", "least_change_taken_as_resolved": "0.95 eV"}}}, "warnings": ["Nothing tests how far the two crystals would react in time, or whether this interface could be grown. Other faces, endings or oxygen contents can give very different values."], "caution": "Some of these results are doubtful; see the notes after them.", "substrate": {"formula": "Sr2GeSe4", "space_group": "Ama2", "lattice_lengths_A": [10.294, 10.559, 7.439], "face": "(100)", "cells_in_the_ending": 2, "outer_planes_before_relaxing": "Sr, Se₂ at 0.6 Å, Sr₂Ge₂Se₄ at 2.6 Å", "on_the_relaxed_bare_face": "each element's outermost atom lies at a depth of 0.0 Å for Sr, 0.2 Å for Se and 2.1 Å for Ge", "hse06_gap_eV": 2.63, "r2scan_rvv10_gap_without_spin_orbit_coupling_eV": 2.13, "spin_orbit_coupling_included": true, "bare_ionisation_energy_eV": 5.09, "bare_electron_affinity_eV": 2.46}, "film": {"formula": "As2Se3", "space_group": "P2_1/c", "lattice_lengths_A": [4.306, 9.982, 12.828], "face": "(010)", "cells_in_the_ending": 1, "outer_planes_before_relaxing": "Se₂, As₂Se at 1.0 Å, As₂Se at 2.2 Å, Se₂ at 3.0 Å", "on_the_relaxed_bare_face": "each element's outermost atom lies at a depth of 0.0 Å for Se and 0.8 Å for As", "note": "The lattice lengths are the unstrained crystal's, and the bare levels the strained film's.", "hse06_gap_eV": 1.96, "r2scan_rvv10_gap_without_spin_orbit_coupling_eV": 1.47, "spin_orbit_coupling_included": true, "bare_ionisation_energy_eV": 5.67, "bare_electron_affinity_eV": 3.7}, "fit": "3 cells of As₂Se₃(010) on 4 of Sr₂GeSe₄(100), with [100] along [01-1], in 157.1 Å² and 262 atoms; the film is strained by +0.5% and −0.2% in the plane and +0.1% along its normal", "values": {"valence_offset_eV": -0.21, "conduction_offset_eV": -0.87, "work_of_separation_J_per_m2": 0.42, "shortest_distance_across_A": 3.13, "interface_dipole_eV": 0.37, "alignment": "staggered (type II), with the lower conduction edge in As₂Se₃ and the higher valence edge in Sr₂GeSe₄"}, "standard_errors": {}, "definitions": {"valence_offset_eV": "The film's valence edge less the substrate's.", "conduction_offset_eV": "The film's conduction edge less the substrate's.", "work_of_separation_J_per_m2": "The energy to part the interface into two relaxed slabs, with the film still strained.", "shortest_distance_across_A": "The shortest distance between an atom of the substrate and one of the film.", "interface_dipole_eV": "How far joining raises the film's levels against the substrate's, from where a common vacuum level puts them."}, "search": ["the learned potential PET-MAD, with D3's dispersion, relaxed 32 placings, and has a work of separation of 0.46 J/m² for this one", "Sr₂GeSe₄(100) is made neutral by a partly filled outer plane, and ends, before relaxing and in 2 cells of its face, in Sr, Se₂ at 0.6 Å, Sr₂Ge₂Se₄ at 2.6 Å", "As₂Se₃ ends, before relaxing and in one cell of its face, in Se₂, As₂Se at 1.0 Å, As₂Se at 2.2 Å, Se₂ at 3.0 Å"], "other_endings": [], "bonding": "shortest distance across 3.13 Å (As–Se, the film's atom first); contacts within 1.17 times their covalent radii and 0.7 Å of both atoms' shortest: Se–Sr 3.2 per nm² at 3.14–3.41 Å, As–Sr 1.3 per nm² at 3.37–3.51 Å", "structure": {"cell_A": [[-4.348, 12.163, 0.0], [-12.917, 0.0, 0.0], [0.0, 0.0, 57.6]], "symbols": "Sr Se Se Sr Ge Se Se Sr Ge Se Se Se Se Sr Sr Se Se Sr Ge Se Se Sr Ge Se Se Se Se Sr Sr Se Se Sr Ge Se Se Sr Ge Se Se Se Se Sr Sr Se Se Sr Ge Se Se Sr Ge Se Se Se Se Sr Sr Se Se Sr Ge Se Se Sr Ge Se Se Se Se Sr Sr Se Se Sr Ge Se Se Sr Ge Se Se Se Se Sr Sr Se Se Sr Ge Se Se Sr Ge Se Se Se Se Sr Sr Se Se Sr Ge Se Se Sr Ge Se Se Se Se Sr Se Se As As Se Se As As Se Se Se Se As As Se Se As As Se Se Se Se As As Se Se As As Se Se Se Se As As Se Se As As Se Se Se Se As As Se Se As As Se Se Se Se As As Se Se As As Se Se Se Se As As Se Se As As Se Se Se Se As As Se Se As As Se Se Se Se As As Se Se As As Se Se Se Se As As Se Se As As Se Se Se Se As As Se Se As As Se Se Se Se As As Se Se As As Se Se Se Se As As Se Se As As Se Se Se Se As As Se Se As As Se Se Se Se As As Se Se As As Se Se", "substrate_atoms": 112, "positions_from_the_learned_potential_A": [[-8.51, 6.02, 6.56], [-5.49, 6.53, 6.88], [-11.46, 6.85, 6.8], [-12.28, 4.69, 8.87], [-4.46, 7.77, 8.62], [-12.69, 1.73, 8.81], [-4.86, 10.13, 8.7], [-5.51, 4.27, 9.09], [-2.15, 1.95, 8.73], [-15.06, 7.58, 8.36], [-2.49, 4.26, 8.58], [-5.17, 6.9, 10.71], [-11.68, 7.05, 10.71], [-8.63, 6.06, 11.26], [-15.06, 6.19, 11.18], [-13.27, 3.5, 11.88], [-15.44, 9.58, 11.88], [-4.61, 8.29, 13.83], [-12.57, 4.64, 13.83], [-7.17, 6.77, 13.83], [-10.24, 5.08, 13.83], [-2.43, 2.21, 13.83], [-6.11, 4.64, 13.83], [-13.63, 6.77, 13.83], [-3.78, 5.08, 13.83], [-13.27, 3.5, 15.78], [-15.44, 9.58, 15.78], [-8.63, 6.08, 16.4], [-15.09, 6.08, 16.4], [-5.22, 6.93, 17.03], [-11.68, 6.93, 17.03], [-12.19, 4.53, 18.98], [-4.38, 7.97, 18.98], [-12.76, 1.6, 18.98], [-4.75, 10.32, 18.98], [-5.73, 4.53, 18.98], [-2.21, 1.89, 18.98], [-14.94, 7.69, 18.98], [-2.57, 4.23, 18.98], [-5.22, 6.93, 20.92], [-11.68, 6.93, 20.92], [-8.5, 6.15, 21.67], [-2.21, 6.05, 21.55], [-13.19, 3.54, 22.01], [-15.45, 9.66, 22.04], [-4.84, 8.38, 23.77], [-12.54, 4.7, 23.98], [-7.2, 6.6, 24.51], [-10.25, 5.15, 24.19], [-2.37, 2.21, 23.88], [-6.16, 4.52, 24.22], [-13.55, 6.87, 23.94], [-3.84, 5.02, 24.16], [-13.48, 3.62, 25.82], [-15.63, 9.31, 25.83], [-14.99, 6.31, 26.43], [-17.15, 12.1, 6.56], [-9.77, 0.45, 6.88], [-2.83, 0.77, 6.8], [-8.0, 10.77, 8.87], [-8.75, 1.69, 8.62], [-8.41, 7.81, 8.81], [-9.14, 4.05, 8.7], [-14.14, 10.35, 9.09], [-10.78, 8.03, 8.73], [-6.43, 1.5, 8.36], [-11.12, 10.34, 8.58], [-9.45, 0.82, 10.71], [-3.05, 0.97, 10.71], [-4.35, 12.15, 11.26], [-6.43, 0.11, 11.18], [-8.98, 9.58, 11.88], [-6.81, 3.5, 11.88], [-8.89, 2.21, 13.83], [-8.28, 10.72, 13.83], [-11.46, 0.68, 13.83], [-5.95, 11.16, 13.83], [-11.07, 8.29, 13.83], [-14.74, 10.72, 13.83], [-5.0, 0.68, 13.83], [-12.41, 11.16, 13.83], [-8.98, 9.58, 15.78], [-6.81, 3.5, 15.78], [-12.92, 0.0, 16.4], [-6.46, 0.0, 16.4], [-9.51, 0.85, 17.03], [-3.05, 0.85, 17.03], [-7.9, 10.62, 18.98], [-8.67, 1.89, 18.98], [-8.48, 7.69, 18.98], [-9.03, 4.23, 18.98], [-14.36, 10.62, 18.98], [-10.84, 7.97, 18.98], [-6.31, 1.6, 18.98], [-11.21, 10.32, 18.98], [-9.51, 0.85, 20.92], [-3.05, 0.85, 20.92], [-12.8, 0.1, 21.64], [-6.44, 0.02, 21.58], [-8.84, 9.6, 22.06], [-6.78, 3.53, 22.14], [-9.08, 2.29, 23.82], [-8.19, 10.75, 24.04], [-11.49, 0.6, 24.39], [-5.92, 11.25, 24.21], [-10.96, 8.28, 23.85], [-14.83, 10.66, 24.1], [-4.93, 0.69, 24.13], [-12.47, 11.09, 24.1], [-9.02, 9.51, 25.89], [-6.95, 3.09, 25.96], [-10.76, 12.02, 26.54], [-4.41, 3.46, 51.04], [-9.54, 1.67, 50.88], [-3.35, 5.48, 50.18], [-11.64, 2.57, 50.04], [-6.33, 0.67, 49.98], [-12.77, 0.66, 49.04], [-5.19, 2.58, 48.95], [-8.33, 1.43, 48.83], [-3.1, 1.67, 48.12], [-13.76, 11.58, 47.95], [-7.36, 4.33, 46.05], [-0.78, 2.09, 45.77], [-8.46, 2.33, 45.2], [-11.6, 1.17, 44.97], [-3.99, 3.09, 44.95], [-10.45, 3.09, 43.98], [-5.14, 1.17, 43.94], [-4.9, 10.43, 43.72], [-7.24, 2.09, 43.15], [-12.37, 0.27, 42.86], [-4.43, 3.36, 41.07], [-9.56, 1.54, 40.78], [-3.32, 5.36, 40.2], [-11.66, 2.46, 39.98], [-6.35, 0.54, 39.96], [-12.81, 0.54, 38.97], [-5.2, 2.46, 38.96], [-8.34, 1.31, 38.73], [-3.1, 1.54, 38.15], [-13.79, 11.47, 37.87], [-7.36, 4.33, 36.06], [-0.78, 2.09, 35.78], [-8.46, 2.33, 35.2], [-11.6, 1.17, 34.98], [-3.99, 3.09, 34.96], [-10.45, 3.09, 33.98], [-5.14, 1.17, 33.95], [-4.9, 10.43, 33.73], [-7.24, 2.09, 33.15], [-12.37, 0.27, 32.87], [-4.43, 3.43, 31.07], [-9.65, 1.68, 30.87], [-3.42, 5.49, 30.32], [-11.73, 2.58, 29.97], [-6.38, 0.71, 29.7], [-12.84, 0.7, 28.84], [-5.28, 2.75, 28.88], [-8.54, 1.6, 28.76], [-3.23, 1.79, 27.93], [-13.89, 11.74, 27.81], [-5.86, 7.52, 51.04], [-10.99, 5.73, 50.88], [-4.8, 9.54, 50.18], [-13.09, 6.63, 50.04], [-7.78, 4.73, 49.98], [-14.22, 4.71, 49.04], [-6.64, 6.64, 48.95], [-9.78, 5.49, 48.83], [-4.55, 5.72, 48.12], [-10.86, 3.47, 47.95], [-8.81, 8.38, 46.05], [-2.23, 6.14, 45.77], [-9.91, 6.38, 45.2], [-13.05, 5.22, 44.97], [-5.44, 7.14, 44.95], [-11.9, 7.14, 43.98], [-6.59, 5.23, 43.94], [-2.0, 2.32, 43.72], [-8.69, 6.14, 43.15], [-13.82, 4.33, 42.86], [-5.88, 7.42, 41.07], [-11.01, 5.59, 40.78], [-4.77, 9.41, 40.2], [-13.11, 6.51, 39.98], [-7.8, 4.6, 39.96], [-14.26, 4.59, 38.97], [-6.65, 6.51, 38.96], [-9.79, 5.36, 38.73], [-4.55, 5.59, 38.15], [-10.89, 3.36, 37.87], [-8.81, 8.38, 36.06], [-2.23, 6.14, 35.78], [-9.91, 6.38, 35.2], [-13.05, 5.22, 34.98], [-5.44, 7.14, 34.96], [-11.9, 7.14, 33.98], [-6.59, 5.23, 33.95], [-2.0, 2.32, 33.73], [-8.69, 6.14, 33.15], [-13.82, 4.33, 32.87], [-5.97, 7.64, 30.96], [-10.95, 5.69, 30.82], [-4.86, 9.62, 30.07], [-13.03, 6.65, 30.11], [-7.75, 4.75, 29.95], [-14.29, 4.76, 29.15], [-6.71, 6.68, 28.88], [-9.77, 5.44, 28.73], [-4.58, 5.69, 28.2], [-10.83, 3.45, 27.91], [-7.31, 11.57, 51.04], [-12.44, 9.78, 50.88], [-1.9, 1.43, 50.18], [-14.54, 10.68, 50.04], [-9.22, 8.78, 49.98], [-15.67, 8.77, 49.04], [-8.09, 10.69, 48.95], [-11.23, 9.54, 48.83], [-5.99, 9.78, 48.12], [-12.31, 7.53, 47.95], [-5.91, 0.27, 46.05], [-3.68, 10.19, 45.77], [-11.36, 10.43, 45.2], [-14.5, 9.28, 44.97], [-6.89, 11.19, 44.95], [-13.35, 11.2, 43.98], [-8.04, 9.28, 43.94], [-3.45, 6.38, 43.72], [-10.14, 10.2, 43.15], [-15.27, 8.38, 42.86], [-7.33, 11.47, 41.07], [-12.46, 9.65, 40.78], [-1.87, 1.3, 40.2], [-14.55, 10.56, 39.98], [-9.25, 8.65, 39.96], [-15.71, 8.65, 38.97], [-8.1, 10.57, 38.96], [-11.24, 9.41, 38.73], [-6.0, 9.64, 38.15], [-12.34, 7.41, 37.87], [-5.91, 0.27, 36.06], [-3.68, 10.19, 35.78], [-11.36, 10.43, 35.2], [-14.5, 9.28, 34.98], [-6.89, 11.19, 34.96], [-13.35, 11.2, 33.98], [-8.04, 9.28, 33.95], [-3.45, 6.38, 33.73], [-10.14, 10.2, 33.15], [-15.27, 8.38, 32.87], [-7.34, 11.6, 30.85], [-12.45, 9.87, 30.74], [-1.95, 1.44, 29.97], [-14.56, 10.74, 29.94], [-9.23, 8.79, 29.77], [-15.68, 8.71, 29.18], [-8.06, 10.66, 28.71], [-11.28, 9.49, 28.69], [-5.94, 9.77, 27.93], [-12.29, 7.4, 27.93]], "relaxed_positions_A": [[-8.51, 6.02, 6.56], [-5.49, 6.53, 6.88], [-11.46, 6.85, 6.8], [-12.28, 4.69, 8.87], [-4.46, 7.77, 8.62], [-12.69, 1.73, 8.81], [-4.86, 10.13, 8.7], [-5.51, 4.27, 9.09], [-2.15, 1.95, 8.73], [-15.06, 7.58, 8.36], [-2.49, 4.26, 8.58], [-5.17, 6.9, 10.71], [-11.68, 7.05, 10.71], [-8.63, 6.06, 11.26], [-15.06, 6.19, 11.18], [-13.27, 3.5, 11.88], [-15.44, 9.58, 11.88], [-4.61, 8.29, 13.83], [-12.57, 4.64, 13.83], [-7.17, 6.77, 13.83], [-10.24, 5.08, 13.83], [-2.43, 2.21, 13.83], [-6.11, 4.64, 13.83], [-13.63, 6.77, 13.83], [-3.78, 5.08, 13.83], [-13.27, 3.5, 15.78], [-15.44, 9.58, 15.78], [-8.63, 6.08, 16.4], [-15.09, 6.08, 16.4], [-5.22, 6.93, 17.03], [-11.68, 6.93, 17.03], [-12.19, 4.53, 18.98], [-4.38, 7.97, 18.98], [-12.76, 1.6, 18.98], [-4.75, 10.32, 18.98], [-5.73, 4.53, 18.98], [-2.21, 1.89, 18.98], [-14.94, 7.69, 18.98], [-2.57, 4.23, 18.98], [-5.22, 6.93, 20.92], [-11.68, 6.93, 20.92], [-8.52, 6.13, 21.67], [-2.2, 6.06, 21.53], [-13.17, 3.54, 22.01], [-15.45, 9.65, 22.04], [-4.84, 8.36, 23.75], [-12.55, 4.7, 23.99], [-7.21, 6.61, 24.57], [-10.25, 5.13, 24.24], [-2.35, 2.2, 23.86], [-6.17, 4.53, 24.24], [-13.55, 6.88, 23.94], [-3.84, 5.01, 24.15], [-13.51, 3.63, 25.83], [-15.65, 9.3, 25.84], [-15.02, 6.3, 26.39], [-17.15, 12.1, 6.56], [-9.77, 0.45, 6.88], [-2.83, 0.77, 6.8], [-8.0, 10.77, 8.87], [-8.75, 1.69, 8.62], [-8.41, 7.81, 8.81], [-9.14, 4.05, 8.7], [-14.14, 10.35, 9.09], [-10.78, 8.03, 8.73], [-6.43, 1.5, 8.36], [-11.12, 10.34, 8.58], [-9.45, 0.82, 10.71], [-3.05, 0.97, 10.71], [-4.35, 12.15, 11.26], [-6.43, 0.11, 11.18], [-8.98, 9.58, 11.88], [-6.81, 3.5, 11.88], [-8.89, 2.21, 13.83], [-8.28, 10.72, 13.83], [-11.46, 0.68, 13.83], [-5.95, 11.16, 13.83], [-11.07, 8.29, 13.83], [-14.74, 10.72, 13.83], [-5.0, 0.68, 13.83], [-12.41, 11.16, 13.83], [-8.98, 9.58, 15.78], [-6.81, 3.5, 15.78], [-12.92, 0.0, 16.4], [-6.46, 0.0, 16.4], [-9.51, 0.85, 17.03], [-3.05, 0.85, 17.03], [-7.9, 10.62, 18.98], [-8.67, 1.89, 18.98], [-8.48, 7.69, 18.98], [-9.03, 4.23, 18.98], [-14.36, 10.62, 18.98], [-10.84, 7.97, 18.98], [-6.31, 1.6, 18.98], [-11.21, 10.32, 18.98], [-9.51, 0.85, 20.92], [-3.05, 0.85, 20.92], [-12.81, 0.09, 21.63], [-6.44, 0.01, 21.57], [-8.84, 9.59, 22.08], [-6.8, 3.52, 22.17], [-9.07, 2.25, 23.83], [-8.19, 10.76, 24.05], [-11.51, 0.6, 24.41], [-5.92, 11.24, 24.25], [-10.95, 8.26, 23.86], [-14.85, 10.66, 24.1], [-4.94, 0.7, 24.12], [-12.48, 11.08, 24.12], [-9.02, 9.51, 25.93], [-6.93, 3.09, 26.04], [-10.76, 12.03, 26.53], [-4.4, 3.69, 50.99], [-9.54, 1.9, 50.83], [-3.35, 5.71, 50.13], [-11.63, 2.8, 50.0], [-6.32, 0.9, 49.93], [-12.77, 0.88, 48.99], [-5.19, 2.81, 48.9], [-8.33, 1.66, 48.78], [-3.09, 1.89, 48.08], [-13.76, 11.81, 47.9], [-7.36, 4.55, 46.0], [-0.78, 2.31, 45.72], [-8.45, 2.55, 45.15], [-11.59, 1.39, 44.93], [-3.98, 3.31, 44.9], [-10.44, 3.32, 43.93], [-5.14, 1.4, 43.89], [-4.9, 10.66, 43.68], [-7.24, 2.32, 43.1], [-12.36, 0.5, 42.82], [-4.42, 3.59, 41.02], [-9.56, 1.76, 40.73], [-3.32, 5.58, 40.15], [-11.65, 2.68, 39.93], [-6.35, 0.77, 39.91], [-12.8, 0.76, 38.92], [-5.19, 2.69, 38.91], [-8.33, 1.53, 38.68], [-3.1, 1.76, 38.11], [-13.78, 11.7, 37.82], [-7.36, 4.55, 36.01], [-0.78, 2.31, 35.73], [-8.45, 2.55, 35.15], [-11.59, 1.39, 34.93], [-3.98, 3.31, 34.91], [-10.44, 3.32, 33.93], [-5.14, 1.4, 33.9], [-4.9, 10.66, 33.68], [-7.24, 2.32, 33.11], [-12.36, 0.5, 32.82], [-4.43, 3.43, 31.06], [-9.67, 1.66, 30.83], [-3.44, 5.5, 30.31], [-11.74, 2.57, 29.93], [-6.41, 0.71, 29.71], [-12.87, 0.71, 28.79], [-5.3, 2.74, 28.85], [-8.56, 1.57, 28.72], [-3.24, 1.78, 27.91], [-13.91, 11.68, 27.78], [-5.85, 7.75, 50.99], [-10.99, 5.95, 50.83], [-4.79, 9.76, 50.13], [-13.08, 6.85, 50.0], [-7.77, 4.95, 49.93], [-14.22, 4.94, 48.99], [-6.64, 6.86, 48.9], [-9.78, 5.72, 48.78], [-4.54, 5.95, 48.08], [-10.86, 3.7, 47.9], [-8.81, 8.61, 46.0], [-2.23, 6.37, 45.72], [-9.9, 6.61, 45.15], [-13.04, 5.45, 44.93], [-5.43, 7.37, 44.9], [-11.89, 7.37, 43.93], [-6.59, 5.45, 43.89], [-2.0, 2.55, 43.68], [-8.69, 6.37, 43.1], [-13.81, 4.55, 42.82], [-5.87, 7.64, 41.02], [-11.01, 5.82, 40.73], [-4.77, 9.64, 40.15], [-13.1, 6.74, 39.93], [-7.8, 4.82, 39.91], [-14.25, 4.82, 38.92], [-6.64, 6.74, 38.91], [-9.78, 5.59, 38.68], [-4.55, 5.82, 38.11], [-10.88, 3.59, 37.82], [-8.81, 8.61, 36.01], [-2.23, 6.37, 35.73], [-9.9, 6.61, 35.15], [-13.04, 5.45, 34.93], [-5.43, 7.37, 34.91], [-11.89, 7.37, 33.93], [-6.59, 5.45, 33.9], [-2.0, 2.55, 33.68], [-8.69, 6.37, 33.11], [-13.81, 4.55, 32.82], [-6.01, 7.64, 30.93], [-10.96, 5.66, 30.76], [-4.87, 9.63, 30.07], [-13.04, 6.65, 30.08], [-7.77, 4.76, 29.96], [-14.32, 4.78, 29.11], [-6.73, 6.67, 28.85], [-9.77, 5.42, 28.68], [-4.61, 5.66, 28.18], [-10.84, 3.42, 27.86], [-7.3, 11.8, 50.99], [-12.44, 10.01, 50.83], [-1.9, 1.66, 50.13], [-14.53, 10.91, 50.0], [-9.22, 9.01, 49.93], [-15.67, 8.99, 48.99], [-8.09, 10.92, 48.9], [-11.23, 9.77, 48.78], [-5.99, 10.0, 48.08], [-12.31, 7.75, 47.9], [-5.91, 0.5, 46.0], [-3.68, 10.42, 45.72], [-11.35, 10.66, 45.15], [-14.49, 9.5, 44.93], [-6.88, 11.42, 44.9], [-13.34, 11.42, 43.93], [-8.04, 9.51, 43.89], [-3.45, 6.6, 43.68], [-10.14, 10.43, 43.1], [-15.26, 8.61, 42.82], [-7.32, 11.7, 41.02], [-12.46, 9.87, 40.73], [-1.87, 1.53, 40.15], [-14.55, 10.79, 39.93], [-9.25, 8.88, 39.91], [-15.7, 8.87, 38.92], [-8.09, 10.79, 38.91], [-11.23, 9.64, 38.68], [-6.0, 9.87, 38.11], [-12.33, 7.64, 37.82], [-5.91, 0.5, 36.01], [-3.68, 10.42, 35.73], [-11.35, 10.66, 35.15], [-14.49, 9.5, 34.93], [-6.88, 11.42, 34.91], [-13.34, 11.42, 33.93], [-8.04, 9.51, 33.9], [-3.45, 6.6, 33.68], [-10.14, 10.43, 33.11], [-15.26, 8.61, 32.82], [-7.35, 11.6, 30.84], [-12.46, 9.83, 30.72], [-1.97, 1.44, 29.96], [-14.57, 10.72, 29.92], [-9.25, 8.8, 29.8], [-15.71, 8.7, 29.16], [-8.07, 10.65, 28.69], [-11.29, 9.49, 28.68], [-5.95, 9.76, 27.92], [-12.3, 7.41, 27.9]], "largest_force_eV_per_A": 0.016}, "notes_on_the_results": {"warnings": ["Sr₂GeSe₄'s bare levels, and so the dipole, are those of its partly filled plane, and may be far from a real surface's. So may the line-up, where the crystals hardly bond."]}, "run_times": ["structure search with the learned potential PET-MAD and D3 (262 atoms): 657 s on 16 vCPUs (AMD EPYC).", "r²SCAN+rVV10 potentials and edges of a bulk crystal in our DFT code, 2 runs (14 to 20 atoms): 7 to 10 s each on 16 vCPUs (AMD EPYC).", "HSE06 band edges of a bulk crystal in our DFT code, 2 runs (14 to 20 atoms): 34 to 35 s each on 16 vCPUs (AMD EPYC).", "r²SCAN+rVV10 relaxation of a slab in our DFT code (262 atoms): 1,087 s on 60 vCPUs (Intel Xeon).", "r²SCAN+rVV10 single point of a slab in our DFT code (262 atoms): 411 s on 60 vCPUs (Intel Xeon).", "r²SCAN+rVV10 relaxation of a slab in our DFT code, 2 runs (112 to 150 atoms): 222 to 639 s each on 16 vCPUs (Intel Xeon).", "r²SCAN+rVV10 single point of a slab in our DFT code, 2 runs (112 to 150 atoms): 119 to 289 s each on 16 vCPUs (Intel Xeon).", "r²SCAN+rVV10 relaxation of a slab in our DFT code, with no result as it stopped with an error, 2 runs: 352 to 720 s each on 16 vCPUs (AMD EPYC, Intel Xeon).", "r²SCAN+rVV10 single point of a slab in our DFT code, with no result as it stopped with an error, 2 runs: 478 to 495 s each on 16 vCPUs (Intel Xeon)."]}